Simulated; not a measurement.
{"material": "I-42d CdGeAs₂(100) on F-43m BeSe(100)", "family": "junctions of semiconductors and insulators", "design": {"substrate": "BeSe", "film": "CdGeAs2", "fit": 1}, "method": "One abrupt interface between two stoichiometric slabs in vacuum, at 0 K, with the film strained to the substrate. Indices are on the axes of each space group's standard setting. Each crystal was relaxed beforehand in r²SCAN+rVV10 in VASP. The learned potential PET-MAD ranked its faces and endings, and with D3 chose the arrangement, and but for magnetic metals and some other magnets set the film's thinning and inner displacements and each slab's far face, which DFT holds as they are. r²SCAN+rVV10 in our DFT code (PAW, 480 eV, dipole correction) relaxed up to 6 Å on each side of the interface, and the same atoms of each slab alone, for up to three pairs of endings. The values are those of the pair with the highest work of separation less the cost of its two cuts, which is the potential's less what the bare slabs gain in DFT. Band edges are those of the unstrained bulk crystals in HSE06, plus any spin–orbit shift from r²SCAN in VASP, lined up by the atoms' potentials in each slab's middle, and followed to the interface along any field there.", "check_against_measurements": {"summary": "The valence offsets were compared with published measurements on 103 pairs, whatever face was measured, and the conduction offsets on 40, many of them derived from measured gaps. They were 0.91 and 0.93 eV off (root mean square). Half of the valence offsets were within 0.38 eV, but 19 missed by over 1 eV, and the worst by 3.9 eV. Sorted afterwards, those with a face that is said to be made neutral by a partly filled plane, or with a warning of a field, did no better than predicting no change, and those with a gap of over 6 eV were about 1.2 eV off. The work and the dipole are unchecked. About a fifth of the library was added after this comparison: most of its magnets, ordered alloys and semimetals, every crystal of over 24 atoms, and those with Pr, Nd or a noble gas.", "properties": {"valence offset": {"bar": "missed, with a mean error in a change of 0.92 eV, against a bar of 0.35 and 1.76 for predicting no change", "least_change_taken_as_resolved": "0.95 eV"}, "conduction offset": {"bar": "missed, with a mean error in a change of 0.70 eV, against a bar of 0.35 and 1.42 for predicting no change", "least_change_taken_as_resolved": "0.95 eV"}}}, "warnings": ["Nothing tests how far the two crystals would react in time, or whether this interface could be grown. Other faces, endings or oxygen contents can give very different values."], "caution": "Some of these results are doubtful; see the notes after them.", "substrate": {"formula": "BeSe", "space_group": "F-43m", "lattice_lengths_A": [5.156, 5.156, 5.156], "face": "(100)", "cells_in_the_ending": 2, "outer_planes_before_relaxing": "Se, Be₂ at 1.3 Å, Se₂ at 2.6 Å", "on_the_relaxed_bare_face": "each element's outermost atom lies at a depth of 0.0 Å for Se and 1.5 Å for Be", "hse06_gap_eV": 3.34, "r2scan_rvv10_gap_without_spin_orbit_coupling_eV": 3.06, "spin_orbit_coupling_included": true, "bare_ionisation_energy_eV": 7.63, "bare_electron_affinity_eV": 4.3}, "film": {"formula": "CdGeAs2", "space_group": "I-42d", "lattice_lengths_A": [5.96, 5.96, 11.266], "face": "(100)", "cells_in_the_ending": 1, "outer_planes_before_relaxing": "As₂, Cd₂Ge₂ at 1.5 Å, As₃ at 2.9 Å (the cut goes through a plane of As₄, and leaves it partly filled, with As₂)", "on_the_relaxed_bare_face": "each element's outermost atom lies at a depth of 0.0 Å for As, 1.6 Å for Ge and 1.7 Å for Cd", "note": "The lattice lengths are the unstrained crystal's, and the bare levels the strained film's.", "hse06_gap_eV": 0.45, "r2scan_rvv10_gap_without_spin_orbit_coupling_eV": 0.15, "spin_orbit_coupling_included": true, "bare_ionisation_energy_eV": 4.94, "bare_electron_affinity_eV": 4.49}, "fit": "2 cells of CdGeAs₂(100) on 10 of BeSe(100), with [001] along [02-1], in 132.9 Å² and 268 atoms; the film is strained by +2.3% and −3.3% in the plane and +0.7% along its normal", "values": {"valence_offset_eV": 1.55, "conduction_offset_eV": -1.33, "work_of_separation_J_per_m2": 0.94, "shortest_distance_across_A": 2.15, "interface_dipole_eV": -1.14, "alignment": "straddling (type I), with the lower conduction edge in CdGeAs₂ and the higher valence edge in CdGeAs₂"}, "standard_errors": {}, "definitions": {"valence_offset_eV": "The film's valence edge less the substrate's.", "conduction_offset_eV": "The film's conduction edge less the substrate's.", "work_of_separation_J_per_m2": "The energy to part the interface into two relaxed slabs, with the film still strained.", "shortest_distance_across_A": "The shortest distance between an atom of the substrate and one of the film.", "interface_dipole_eV": "How far joining raises the film's levels against the substrate's, from where a common vacuum level puts them."}, "search": ["the learned potential PET-MAD, with D3's dispersion, relaxed 96 placings of 4 pairs of endings, and has a work of separation of 0.72 J/m² for this one", "BeSe(100) is made neutral by a partly filled outer plane, and ends, before relaxing and in 2 cells of its face, in Se, Be₂ at 1.3 Å, Se₂ at 2.6 Å", "CdGeAs₂ ends, before relaxing and in one cell of its face, in As₂, Cd₂Ge₂ at 1.5 Å, As₃ at 2.9 Å (the cut goes through a plane of As₄, and leaves it partly filled, with As₂)"], "other_endings": ["in the same DFT with BeSe ending in Be, Se₂ at 1.3 Å, Be₂ at 2.6 Å, which ranks 0.42 J/m² behind: valence offset +0.81 eV, conduction offset −2.07 eV, dipole −0.33 eV and work of separation 0.42 J/m², with a bare ionisation energy of 6.09 eV for BeSe and As–Be nearest across (its joined cell's furthest atom, of As, moved 1.27 Å; less sure, for a rearranged joined cell)", "in the same DFT with CdGeAs₂ ending in CdGe, As₃ at 1.4 Å, As at 1.7 Å, Cd₂Ge₂ at 3.0 Å (the cut goes through a plane of Cd₂Ge₂, and leaves it partly filled, with CdGe), which ranks 0.71 J/m² behind: valence offset +2.94 eV, conduction offset +0.06 eV, dipole −0.16 eV and work of separation 0.28 J/m², with a bare ionisation energy of 4.53 eV for CdGeAs₂ and Ge–Be nearest across (its joined cell's furthest atom, of Cd, moved 1.11 Å; less sure, for a rearranged bare slab)"], "bonding": "shortest distance across 2.15 Å (As–Be, the film's atom first); contacts within 1.17 times their covalent radii and 0.7 Å of both atoms' shortest: As–Be 5.3 per nm² at 2.15–2.40 Å, As–Se 1.5 per nm² at 2.46–2.51 Å, Ge–Se 0.8 per nm² at 2.51 Å, Cd–Se 3.0 per nm² at 2.60–2.72 Å", "structure": {"cell_A": [[-3.645, 10.936, 0.0], [-10.936, -3.645, 0.0], [0.0, 0.0, 56.0]], "symbols": "Se Be Be Se Se Be Be Se Se Be Be Se Se Be Be Se Se Be Be Se Se Be Be Se Se Be Be Se Se Be Be Se Se Be Be Se Se Be Be Se Se Be Be Se Se Be Be Se Se Be Be Se Se Be Be Se Se Be Be Se Se Be Be Se Se Be Be Se Se Be Be Se Se Be Be Se Se Be Be Se Se Be Be Se Se Be Be Se Se Be Be Se Se Be Be Se Se Be Be Se Se Be Be Se Se Be Be Se Se Be Be Se Se Be Be Se Se Be Be Se Se Be Be Se Se Be Be Se Se Be Be Se Se Be Be Se Se Be Be Se As As Cd Cd Ge Ge As As As As Cd Cd Ge Ge As As As As Cd Cd Ge Ge As As As As Cd Cd Ge Ge As As As As Cd Cd Ge Ge As As As As Cd Cd Ge Ge As As As As Cd Cd Ge Ge As As As As Cd Cd Ge Ge As As As As Cd Cd Ge Ge As As As As Cd Cd Ge Ge As As As As Cd Cd Ge Ge As As As As Cd Cd Ge Ge As As As As Cd Cd Ge Ge As As As As Cd Cd Ge Ge As As As As Cd Cd Ge Ge As As As As Cd Cd Ge Ge As As", "substrate_atoms": 140, "positions_from_the_learned_potential_A": [[-9.12, 3.64, 6.68], [-10.47, 3.64, 8.23], [-7.77, 3.64, 8.23], [-7.29, 5.47, 9.39], [-7.29, 1.82, 9.39], [-9.12, 5.49, 10.69], [-9.12, 1.8, 10.68], [-9.11, 3.64, 11.96], [-5.47, 3.65, 11.98], [-10.94, 3.65, 13.25], [-7.29, 3.65, 13.25], [-7.29, 5.47, 14.54], [-7.29, 1.82, 14.54], [-9.11, 5.47, 15.82], [-9.11, 1.82, 15.82], [-9.11, 3.65, 17.11], [-5.47, 3.65, 17.11], [-10.94, 3.65, 18.4], [-7.29, 3.65, 18.4], [-7.29, 5.48, 19.71], [-7.28, 1.82, 19.71], [-9.11, 5.53, 20.97], [-9.12, 1.8, 20.95], [-9.09, 3.64, 22.27], [-5.45, 3.67, 22.26], [-7.25, -0.01, 23.79], [-7.24, 3.28, 23.38], [-7.1, 1.93, 25.0], [-12.76, 7.29, 6.68], [-14.11, 7.29, 8.23], [-11.42, 7.29, 8.23], [-7.29, -1.82, 9.39], [-10.94, 5.47, 9.39], [-9.12, -1.8, 10.69], [-12.76, 5.44, 10.68], [-12.76, 7.29, 11.96], [-9.11, 7.29, 11.98], [-10.94, -3.65, 13.25], [-10.94, 7.29, 13.25], [-7.29, -1.82, 14.54], [-10.94, 5.47, 14.54], [-9.11, -1.82, 15.82], [-12.76, 5.47, 15.82], [-12.76, 7.29, 17.11], [-9.11, 7.29, 17.11], [-10.94, -3.65, 18.4], [-10.94, 7.29, 18.4], [-7.29, -1.8, 19.71], [-10.93, 5.47, 19.7], [-9.08, -1.82, 21.0], [-12.78, 5.51, 20.93], [-12.76, 7.27, 22.29], [-9.22, 7.32, 22.31], [-11.0, 3.96, 23.27], [-11.06, 7.23, 23.71], [-10.7, 5.18, 24.95], [-1.83, 3.64, 6.68], [-3.18, 3.64, 8.23], [-11.42, -0.0, 8.23], [-10.94, 1.82, 9.39], [-10.94, -1.82, 9.39], [-12.76, 1.85, 10.69], [-1.82, 1.8, 10.68], [-1.82, 3.64, 11.96], [-9.11, -0.0, 11.98], [-3.65, 3.65, 13.25], [-10.94, 0.0, 13.25], [-10.94, 1.82, 14.54], [-10.94, -1.82, 14.54], [-1.82, 5.47, 15.82], [-1.82, 1.82, 15.82], [-1.82, 3.65, 17.11], [-9.11, -0.0, 17.11], [-3.65, 3.65, 18.4], [-10.94, 0.0, 18.4], [-10.92, 1.84, 19.68], [-10.89, -1.83, 19.68], [-12.77, 1.89, 20.87], [-1.82, 1.7, 20.85], [-1.88, 3.61, 21.99], [-9.1, 0.04, 22.35], [-10.87, -3.61, 23.64], [-11.07, -0.35, 23.13], [-11.37, -1.68, 24.74], [-5.47, 7.29, 6.68], [-6.82, 7.29, 8.23], [-4.12, 7.29, 8.23], [-3.65, 9.11, 9.39], [-3.64, 5.47, 9.39], [-5.47, 9.14, 10.69], [-5.47, 5.44, 10.68], [-5.47, 7.29, 11.96], [-12.76, 3.65, 11.98], [-7.29, 7.29, 13.25], [-3.65, 7.29, 13.25], [-3.65, 9.11, 14.54], [-3.65, 5.47, 14.54], [-5.47, 9.11, 15.82], [-5.47, 5.47, 15.82], [-5.47, 7.29, 17.11], [-12.76, 3.65, 17.11], [-7.29, 7.29, 18.4], [-3.65, 7.29, 18.4], [-3.65, 9.1, 19.67], [-3.68, 5.49, 19.67], [-5.45, 9.03, 20.98], [-5.49, 5.53, 20.98], [-5.46, 7.25, 22.41], [-12.82, 3.7, 22.22], [-3.56, 4.04, 23.25], [-3.61, 7.27, 23.78], [-2.91, 5.39, 24.67], [-5.47, -0.0, 6.68], [-6.82, -0.0, 8.23], [-4.12, -0.0, 8.23], [-3.65, 1.82, 9.39], [-7.29, 9.11, 9.39], [-5.47, 1.85, 10.69], [-9.12, 9.09, 10.68], [-5.47, -0.0, 11.96], [-1.82, -0.0, 11.98], [-7.29, -0.0, 13.25], [-3.65, 0.0, 13.25], [-3.65, 1.82, 14.54], [-7.29, 9.11, 14.54], [-5.47, 1.82, 15.82], [-5.47, -1.82, 15.82], [-5.47, 0.0, 17.11], [-1.82, 0.0, 17.11], [-7.29, 0.0, 18.4], [-3.65, 0.0, 18.4], [-3.67, 1.8, 19.67], [-7.3, 9.1, 19.73], [-5.45, 1.78, 20.99], [-5.49, -1.78, 21.01], [-5.46, 0.03, 22.38], [-1.72, -0.09, 22.2], [-7.39, 7.55, 23.47], [-3.5, -0.08, 23.47], [-7.14, 9.14, 24.95], [-4.27, 5.04, 49.32], [-7.47, 2.21, 49.1], [-4.24, 7.03, 47.61], [-3.74, -0.43, 47.48], [-2.65, 2.03, 47.68], [-5.8, 3.78, 47.73], [-4.16, 3.07, 46.11], [-6.12, -0.55, 46.4], [-7.41, 5.09, 46.4], [-5.87, 8.62, 46.24], [-5.05, 1.13, 44.71], [-3.02, 5.06, 44.83], [-6.74, 6.79, 44.81], [-4.89, 10.41, 44.84], [-8.57, 7.66, 43.48], [-5.05, 5.78, 43.31], [-2.97, 0.44, 43.31], [-6.75, 2.2, 43.12], [-4.04, 7.68, 41.81], [-7.65, 9.47, 41.82], [-2.18, 2.18, 41.79], [-5.85, 4.03, 41.8], [-4.02, 3.1, 40.48], [-5.97, -0.6, 40.31], [-7.53, 4.99, 40.31], [-5.84, 8.57, 40.12], [-4.95, 1.3, 38.81], [-3.09, 4.91, 38.81], [-6.74, 6.74, 38.79], [-4.93, 10.41, 38.79], [-8.57, 7.66, 37.48], [-5.05, 5.78, 37.3], [-2.97, 0.44, 37.3], [-6.75, 2.2, 37.12], [-4.04, 7.68, 35.8], [-7.65, 9.47, 35.81], [-2.18, 2.18, 35.79], [-5.85, 4.03, 35.79], [-4.02, 3.1, 34.47], [-5.97, -0.6, 34.3], [-7.53, 4.99, 34.3], [-5.84, 8.57, 34.12], [-4.95, 1.3, 32.8], [-3.09, 4.91, 32.81], [-6.74, 6.74, 32.79], [-4.93, 10.41, 32.79], [-8.57, 7.66, 31.47], [-5.05, 5.78, 31.3], [-2.97, 0.44, 31.3], [-6.75, 2.2, 31.11], [-3.94, 7.69, 29.78], [-7.75, 9.54, 29.88], [-2.16, 2.19, 29.75], [-5.87, 4.01, 29.87], [-4.06, 3.21, 28.49], [-5.9, -0.54, 28.22], [-7.52, 5.04, 28.42], [-5.91, 8.6, 28.34], [-4.95, 1.45, 26.78], [-8.35, 2.99, 27.13], [-6.18, 6.57, 27.04], [-10.0, 8.41, 26.79], [-8.12, 7.0, 25.63], [-2.78, 1.01, 25.3], [-9.74, 3.22, 49.32], [-2.0, 4.03, 49.1], [-9.71, 5.21, 47.61], [-9.2, -2.25, 47.48], [-8.12, 0.2, 47.68], [-11.27, 1.96, 47.73], [-9.62, 1.25, 46.11], [-0.65, 1.27, 46.4], [-12.88, 3.27, 46.4], [-11.34, 6.8, 46.24], [-10.52, -0.69, 44.71], [-8.48, 3.23, 44.83], [-12.21, 4.96, 44.81], [-10.36, 8.58, 44.84], [-14.04, 5.84, 43.48], [-10.52, 3.95, 43.31], [-8.44, -1.39, 43.31], [-12.22, 0.37, 43.12], [-9.51, 5.86, 41.81], [-13.11, 7.65, 41.82], [-7.65, 0.36, 41.79], [-11.31, 2.2, 41.8], [-9.48, 1.28, 40.48], [-0.5, 1.22, 40.31], [-13.0, 3.17, 40.31], [-11.31, 6.75, 40.12], [-10.42, -0.52, 38.81], [-8.56, 3.09, 38.81], [-12.21, 4.92, 38.79], [-10.4, 8.58, 38.79], [-14.04, 5.84, 37.48], [-10.52, 3.95, 37.3], [-8.44, -1.39, 37.3], [-12.22, 0.37, 37.12], [-9.51, 5.86, 35.8], [-13.11, 7.65, 35.81], [-7.65, 0.36, 35.79], [-11.31, 2.2, 35.79], [-9.48, 1.28, 34.47], [-0.5, 1.22, 34.3], [-13.0, 3.17, 34.3], [-11.31, 6.75, 34.12], [-10.42, -0.52, 32.8], [-8.56, 3.09, 32.81], [-12.21, 4.92, 32.79], [-10.4, 8.58, 32.79], [-14.04, 5.84, 31.47], [-10.52, 3.95, 31.3], [-8.44, -1.39, 31.3], [-12.22, 0.37, 31.11], [-9.61, 5.87, 29.8], [-13.17, 7.67, 29.88], [-7.65, 0.35, 29.75], [-11.33, 2.2, 29.72], [-9.55, 1.07, 28.35], [-0.49, 1.11, 28.29], [-12.91, 3.29, 28.14], [-11.36, 6.89, 28.12], [-9.65, -1.2, 26.8], [-3.8, 5.37, 27.08], [-12.46, 5.27, 26.66], [-5.14, 10.31, 26.79], [-3.52, 9.26, 25.2], [-7.72, -1.84, 24.99]], "relaxed_positions_A": [[-9.12, 3.64, 6.68], [-10.47, 3.64, 8.23], [-7.77, 3.64, 8.23], [-7.29, 5.47, 9.39], [-7.29, 1.82, 9.39], [-9.12, 5.49, 10.69], [-9.12, 1.8, 10.68], [-9.11, 3.64, 11.96], [-5.47, 3.65, 11.98], [-10.94, 3.65, 13.25], [-7.29, 3.65, 13.25], [-7.29, 5.47, 14.54], [-7.29, 1.82, 14.54], [-9.11, 5.47, 15.82], [-9.11, 1.82, 15.82], [-9.11, 3.65, 17.11], [-5.47, 3.65, 17.11], [-10.94, 3.65, 18.4], [-7.29, 3.65, 18.4], [-7.25, 5.47, 19.69], [-7.27, 1.83, 19.7], [-9.08, 5.44, 20.93], [-9.08, 1.84, 20.99], [-9.02, 3.64, 22.29], [-5.42, 3.67, 22.32], [-7.21, 0.04, 23.7], [-7.18, 3.78, 23.77], [-7.22, 1.89, 24.95], [-12.76, 7.29, 6.68], [-14.11, 7.29, 8.23], [-11.42, 7.29, 8.23], [-7.29, -1.82, 9.39], [-10.94, 5.47, 9.39], [-9.12, -1.8, 10.69], [-12.76, 5.44, 10.68], [-12.76, 7.29, 11.96], [-9.11, 7.29, 11.98], [-10.94, -3.65, 13.25], [-10.94, 7.29, 13.25], [-7.29, -1.82, 14.54], [-10.94, 5.47, 14.54], [-9.11, -1.82, 15.82], [-12.76, 5.47, 15.82], [-12.76, 7.29, 17.11], [-9.11, 7.29, 17.11], [-10.94, -3.65, 18.4], [-10.94, 7.29, 18.4], [-7.29, -1.82, 19.69], [-10.93, 5.47, 19.68], [-9.06, -1.84, 21.04], [-12.74, 5.53, 21.0], [-12.7, 7.3, 22.4], [-9.11, 7.25, 22.17], [-10.9, 4.01, 23.3], [-10.8, 7.12, 23.64], [-10.63, 5.18, 25.07], [-1.83, 3.64, 6.68], [-3.18, 3.64, 8.23], [-11.42, -0.0, 8.23], [-10.94, 1.82, 9.39], [-10.94, -1.82, 9.39], [-12.76, 1.85, 10.69], [-1.82, 1.8, 10.68], [-1.82, 3.64, 11.96], [-9.11, -0.0, 11.98], [-3.65, 3.65, 13.25], [-10.94, 0.0, 13.25], [-10.94, 1.82, 14.54], [-10.94, -1.82, 14.54], [-1.82, 5.47, 15.82], [-1.82, 1.82, 15.82], [-1.82, 3.65, 17.11], [-9.11, 0.0, 17.11], [-3.65, 3.65, 18.4], [-10.94, 0.0, 18.4], [-10.89, 1.84, 19.68], [-10.88, -1.84, 19.7], [-12.73, 1.92, 20.9], [-1.81, 1.74, 20.9], [-1.79, 3.65, 22.03], [-9.04, 0.02, 22.33], [-10.86, -3.53, 23.77], [-10.97, -0.34, 23.21], [-11.44, -1.64, 24.74], [-5.47, 7.29, 6.68], [-6.82, 7.29, 8.23], [-4.12, 7.29, 8.23], [-3.65, 9.11, 9.39], [-3.64, 5.47, 9.39], [-5.47, 9.14, 10.69], [-5.47, 5.44, 10.68], [-5.47, 7.29, 11.96], [-12.76, 3.65, 11.98], [-7.29, 7.29, 13.25], [-3.65, 7.29, 13.25], [-3.65, 9.11, 14.54], [-3.65, 5.47, 14.54], [-5.47, 9.11, 15.82], [-5.47, 5.47, 15.82], [-5.47, 7.29, 17.11], [-12.76, 3.65, 17.11], [-7.29, 7.29, 18.4], [-3.65, 7.29, 18.4], [-3.61, 9.12, 19.68], [-3.65, 5.49, 19.69], [-5.41, 9.09, 20.98], [-5.45, 5.52, 21.04], [-5.41, 7.35, 22.36], [-12.77, 3.72, 22.28], [-3.52, 4.07, 23.26], [-3.64, 7.29, 23.82], [-2.92, 5.42, 24.72], [-5.47, -0.0, 6.68], [-6.82, -0.0, 8.23], [-4.12, -0.0, 8.23], [-3.65, 1.82, 9.39], [-7.29, 9.11, 9.39], [-5.47, 1.85, 10.69], [-9.12, 9.09, 10.68], [-5.47, -0.0, 11.96], [-1.82, -0.0, 11.98], [-7.29, 0.0, 13.25], [-3.65, 0.0, 13.25], [-3.65, 1.82, 14.54], [-7.29, 9.11, 14.54], [-5.47, 1.82, 15.82], [-5.47, -1.82, 15.82], [-5.47, 0.0, 17.11], [-1.82, 0.0, 17.11], [-7.29, 0.0, 18.4], [-3.65, 0.0, 18.4], [-3.64, 1.81, 19.67], [-7.27, 9.11, 19.7], [-5.43, 1.86, 20.98], [-5.47, -1.82, 20.96], [-5.46, 0.04, 22.26], [-1.73, -0.06, 22.27], [-7.33, 7.28, 23.47], [-3.59, -0.18, 23.38], [-8.06, 8.93, 25.06], [-4.6, 4.93, 49.33], [-7.8, 2.09, 49.12], [-4.57, 6.92, 47.62], [-4.07, -0.54, 47.49], [-2.98, 1.92, 47.7], [-6.13, 3.67, 47.75], [-4.49, 2.96, 46.13], [-6.45, -0.67, 46.42], [-7.75, 4.98, 46.42], [-6.2, 8.51, 46.26], [-5.38, 1.02, 44.73], [-3.35, 4.95, 44.85], [-7.07, 6.67, 44.83], [-5.22, 10.29, 44.86], [-8.9, 7.55, 43.5], [-5.39, 5.67, 43.32], [-3.3, 0.32, 43.32], [-7.09, 2.08, 43.14], [-4.37, 7.57, 41.82], [-7.98, 9.36, 41.83], [-2.52, 2.07, 41.81], [-6.18, 3.91, 41.81], [-4.35, 2.99, 40.49], [-6.3, -0.71, 40.32], [-7.86, 4.88, 40.32], [-6.17, 8.46, 40.14], [-5.28, 1.19, 38.82], [-3.42, 4.8, 38.83], [-7.07, 6.63, 38.81], [-5.27, 10.29, 38.81], [-8.9, 7.55, 37.49], [-5.39, 5.67, 37.32], [-3.3, 0.32, 37.32], [-7.09, 2.08, 37.13], [-4.37, 7.57, 35.82], [-7.98, 9.36, 35.83], [-2.52, 2.07, 35.81], [-6.18, 3.91, 35.81], [-4.35, 2.99, 34.49], [-6.3, -0.71, 34.32], [-7.86, 4.88, 34.32], [-6.17, 8.46, 34.13], [-5.28, 1.19, 32.82], [-3.42, 4.8, 32.82], [-7.07, 6.63, 32.8], [-5.27, 10.29, 32.81], [-8.9, 7.55, 31.49], [-5.39, 5.67, 31.31], [-3.3, 0.32, 31.32], [-7.09, 2.08, 31.13], [-4.43, 7.64, 29.77], [-7.97, 9.35, 29.8], [-2.48, 2.03, 29.8], [-6.16, 3.88, 29.86], [-4.31, 3.02, 28.51], [-6.37, -0.64, 28.37], [-7.74, 4.87, 28.35], [-6.33, 8.24, 28.05], [-5.43, 1.29, 26.91], [-8.58, 2.85, 27.02], [-6.21, 6.05, 26.83], [-11.49, 8.95, 27.01], [-7.52, 5.67, 24.87], [-3.45, 0.27, 25.49], [-10.07, 3.1, 49.33], [-2.33, 3.92, 49.12], [-10.04, 5.1, 47.62], [-9.54, -2.36, 47.49], [-8.45, 0.09, 47.7], [-11.6, 1.85, 47.75], [-9.96, 1.13, 46.13], [-0.98, 1.16, 46.42], [-13.21, 3.16, 46.42], [-11.67, 6.69, 46.26], [-10.85, -0.81, 44.73], [-8.82, 3.12, 44.85], [-12.54, 4.85, 44.83], [-10.69, 8.47, 44.86], [-14.37, 5.72, 43.5], [-10.85, 3.84, 43.32], [-8.77, -1.5, 43.32], [-12.55, 0.26, 43.14], [-9.84, 5.74, 41.82], [-13.44, 7.54, 41.83], [-7.98, 0.25, 41.81], [-11.65, 2.09, 41.81], [-9.82, 1.17, 40.49], [-0.83, 1.11, 40.32], [-13.33, 3.06, 40.32], [-11.64, 6.64, 40.14], [-10.75, -0.64, 38.82], [-8.89, 2.98, 38.83], [-12.54, 4.81, 38.81], [-10.73, 8.47, 38.81], [-14.37, 5.72, 37.49], [-10.85, 3.84, 37.32], [-8.77, -1.5, 37.32], [-12.55, 0.26, 37.13], [-9.84, 5.74, 35.82], [-13.44, 7.54, 35.83], [-7.98, 0.25, 35.81], [-11.65, 2.09, 35.81], [-9.82, 1.17, 34.49], [-0.83, 1.11, 34.32], [-13.33, 3.06, 34.32], [-11.64, 6.64, 34.13], [-10.75, -0.64, 32.82], [-8.89, 2.98, 32.82], [-12.54, 4.81, 32.8], [-10.73, 8.47, 32.81], [-14.37, 5.72, 31.49], [-10.85, 3.84, 31.31], [-8.77, -1.5, 31.32], [-12.55, 0.26, 31.13], [-9.8, 5.72, 29.79], [-13.36, 7.47, 29.84], [-8.02, 0.3, 29.84], [-11.68, 2.14, 29.78], [-9.9, 1.11, 28.44], [-0.86, 0.91, 28.35], [-13.22, 3.32, 28.27], [-11.56, 6.77, 28.1], [-10.29, -1.05, 27.01], [-3.76, 5.16, 27.16], [-12.6, 5.15, 26.63], [-5.35, 10.06, 26.84], [-3.64, 9.25, 25.2], [-6.86, -1.92, 24.8]], "largest_force_eV_per_A": 0.039}, "notes_on_the_results": {"known_limit": "Our DFT code often warns that a k-mesh, which is shifted off Γ, lacks the crystal's symmetry. For 107 bulk crystals with that warning, the HSE06 gaps were within 0.1 eV of VASP's. Its effect on the slabs is untested. ", "warnings": ["BeSe's bare levels, and so the dipole, are those of its partly filled plane, and may be far from a real surface's. So may the line-up, where the crystals hardly bond.", "CdGeAs₂'s bare levels, and so the dipole, are those of its partly filled plane, and may be far from a real surface's. So may the line-up, where the crystals hardly bond.", "The joined cell has rearranged, moving an atom of As in CdGeAs₂ by 2.4 Å, and another search could end elsewhere.", "The crystals have begun to react or mix, and the values include that. These atoms have lost at least half of their shortest bonds to their own crystal, and are bonded to the other: 1 As of CdGeAs₂ (from Ge to Be) and 1 As of CdGeAs₂ (from Cd to Be)."]}, "run_times": ["structure search with the learned potential PET-MAD and D3 (268 atoms): 1,153 s on 16 vCPUs (AMD EPYC).", "r²SCAN+rVV10 potentials and edges of a bulk crystal in our DFT code, 2 runs (2 to 8 atoms): 5 to 8 s each on 16 vCPUs (AMD EPYC, Intel Xeon).", "HSE06 band edges of a bulk crystal in our DFT code, 2 runs (2 to 8 atoms): 9 to 21 s each on 16 vCPUs (AMD EPYC).", "r²SCAN+rVV10 relaxation of a slab in our DFT code, 7 runs (128 to 268 atoms): 83 to 2,560 s each on 16 vCPUs (AMD EPYC).", "r²SCAN+rVV10 single point of a slab in our DFT code, 7 runs (128 to 268 atoms): 41 to 496 s each on 16 vCPUs (AMD EPYC)."]}